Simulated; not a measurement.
{"formula": "Ca8AuSb5", "space_group": "I-4", "property": "band gap", "method": {"name": "HSE06, without phonons or spin–orbit coupling, but for the values that name the coupling", "program": "dft", "known_error": "In our tests on 150 semiconductors to which it gave 1 to 4 eV, HSE06 missed the measured gap by 0.3 eV on average, and was up to about 1 eV too narrow in ionic ones."}, "notes": ["HSE06's band edges were sought on its k-mesh, at points where the ground state's bands lie at or near their edges, and where its own levels pointed to a narrower gap. So a place that symmetry doesn't fix is usually taken from those bands, and is only rough.", "The change that spin–orbit coupling makes to the gap is from HSE06 made self-consistent with it.", "In our tests on 16 gaps under 4 eV, HSE06 with the coupling was 0.2 eV narrower than measured on average, and it can be 1 eV narrower in an ionic crystal.", "Coordinates of k are in the reciprocal axes of the conventional cell."], "structure": {"cell": {"a": 9.39, "c": 9.395}, "sites": [["Ca", "8g", 0.0724, 0.329, 0.9525], ["Ca", "8g", 0.077, 0.1813, 0.3133], ["Au", "2a", 0, 0, 0], ["Sb", "2c", 0, 0.5, 0.25], ["Sb", "8g", 0.1317, 0.2506, 0.6328]], "relaxed_in": "r²SCAN+rVV10", "starting_structure": "a guess, made by putting other elements into another crystal's structure, and relaxing or resizing it with learned potentials"}, "values": {"band_gap_eV": 1.08, "gap_type": "indirect", "valence_top_at": "Γ", "conduction_bottom_at": "near k = (0.58, 0.02, 0.23)", "least_direct_gap_eV": 1.35, "least_direct_gap_at": "near k = (0.09, 0.53, 0.01)", "band_gap_with_spin_orbit_eV": 0.75, "least_direct_gap_with_spin_orbit_eV": 1.04}, "ground_state": {"method": "r²SCAN+rVV10", "program": "dft", "energy_above_hull_meV_per_atom": 22, "band_gap_eV": 0.87, "band_gap_with_spin_orbit_eV": 0.55, "magnetic_order": "none"}, "run_times": {"this_property": ["HSE06 single point with band energies, 2 runs (14 atoms): 14 s (2×2×2 k-mesh, bands at 3 k-points) and 43 s (32 k-points, bands at 4 k-points) on 16 vCPUs (AMD EPYC).", "HSE06+SOC single point with band energies (14 atoms, 2×2×2 k-mesh, bands at 3 k-points): 63 s on 32 vCPUs (AMD EPYC).", "Together these used 49 vCPU-minutes."]}}